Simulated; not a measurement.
{"series": "The slip by 1/3[2 -1 -1 0] on (0 0 0 1), in the shuffle set in wurtzite crystals", "what_changes": "the crystal", "about": "These values are gathered from the members' own records, and the series may have further members that aren't given here. A pair of members is compared in the methods that have both. The methods disagree on it if two put it in opposite orders, each by more than any stated margin, and it's otherwise too close to tell if one is within that margin. Signs are counted likewise. A percentage is null where the mean size is within the margin. Agreement between methods doesn't show that they're right.", "quantities": [{"quantity": "the highest energy on the straight path, in mJ/m²", "methods_and_checks": ["r²SCAN relaxed a member in the DFT code, with plane waves and PAW, and any other functional is a single point on that structure, scaled to its own volume but for HSE06 and TASK. The energy of slip hasn't been checked against measurements."], "members": [{"member": "BeO", "r2SCAN": 2924.0, "HSE06": 2950.0, "PBEsol": 2721.0, "LDA": 2868.0}, {"member": "BN", "r2SCAN": 7544.0, "HSE06": 7798.0, "PBEsol": 7194.0, "LDA": 7457.0}, {"member": "AlN", "r2SCAN": 2866.0, "HSE06": 2867.0, "PBEsol": 2575.0, "LDA": 2684.0}, {"member": "SiC", "r2SCAN": 4259.0, "HSE06": 4326.0, "PBEsol": 3851.0, "LDA": 3977.0}, {"member": "ZnO", "r2SCAN": 1148.0, "HSE06": 1226.0, "PBEsol": 1079.0, "LDA": 1139.0}, {"member": "ZnS", "r2SCAN": 977.0, "HSE06": 954.0, "PBEsol": 931.0, "LDA": 989.0}, {"member": "GaN", "r2SCAN": 2556.0, "HSE06": 2624.0, "PBEsol": 2374.0, "LDA": 2503.0}, {"member": "GaP", "r2SCAN": 1613.0, "HSE06": 1606.0, "PBEsol": 1423.0, "LDA": 1486.0}, {"member": "GaAs", "note": "In HSE06 the DFT code warned of gap_may_close. That is a numerical caution on a cell with little or no gap, and not a finding.", "r2SCAN": 1362.0, "HSE06": 1363.0, "PBEsol": 1173.0, "LDA": 1230.0}, {"member": "CdS", "r2SCAN": 560.0, "HSE06": 610.0, "PBEsol": 547.0, "LDA": 566.0}, {"member": "CdSe", "r2SCAN": 500.0, "HSE06": 541.0, "PBEsol": 476.0, "LDA": 496.0}, {"member": "InN", "note": "In HSE06 the DFT code warned of gap_may_close. That is a numerical caution on a cell with little or no gap, and not a finding.", "r2SCAN": 1506.0, "HSE06": 1642.0, "PBEsol": 1411.0, "LDA": 1480.0}, {"member": "InP", "r2SCAN": 1020.0, "HSE06": 1068.0, "PBEsol": 910.0, "LDA": 946.0}, {"member": "InAs", "note": "In HSE06 the DFT code warned of gap_may_close. That is a numerical caution on a cell with little or no gap, and not a finding.", "r2SCAN": 865.0, "HSE06": 904.0, "PBEsol": 746.0, "LDA": 781.0}], "agreement": {"margin": 5.0, "all methods": {"on_each_member's_sign": {"agree": 14, "disagree": 0}, "on_each_pair's_order": {"agree": 89, "disagree": 2}}, "HSE06 against r2SCAN": {"on_each_member's_sign": {"agree": 14, "disagree": 0}, "on_each_pair's_order": {"agree": 90, "disagree": 1}, "mean_difference": 55.6, "mean_absolute_difference_as_percent_of_the_mean_size": 2.8, "mean_absolute_difference_in_changes_between_members_as_percent_of_their_mean_size": 3.8}, "PBEsol against r2SCAN": {"on_each_member's_sign": {"agree": 14, "disagree": 0}, "on_each_pair's_order": {"agree": 90, "disagree": 1}, "mean_difference": -164.0, "mean_absolute_difference_as_percent_of_the_mean_size": 7.7, "mean_absolute_difference_in_changes_between_members_as_percent_of_their_mean_size": 7.3}, "LDA against r2SCAN": {"on_each_member's_sign": {"agree": 14, "disagree": 0}, "on_each_pair's_order": {"agree": 90, "disagree": 1}, "mean_difference": -78.4, "mean_absolute_difference_as_percent_of_the_mean_size": 3.8, "mean_absolute_difference_in_changes_between_members_as_percent_of_their_mean_size": 4.8}}}, {"quantity": "the highest energy on the path that relaxes sideways, in mJ/m²", "methods_and_checks": ["r²SCAN relaxed a member in the DFT code, with plane waves and PAW, and any other functional is a single point on that structure, scaled to its own volume but for HSE06 and TASK. The energy of slip hasn't been checked against measurements."], "members": [{"member": "BeO", "r2SCAN": 2716.0, "HSE06": 2741.0, "PBEsol": 2515.0, "LDA": 2648.0}, {"member": "BN", "r2SCAN": 7141.0, "HSE06": 7351.0, "PBEsol": 6776.0, "LDA": 7027.0}, {"member": "AlN", "r2SCAN": 2752.0, "HSE06": 2754.0, "PBEsol": 2469.0, "LDA": 2572.0}, {"member": "SiC", "r2SCAN": 3973.0, "HSE06": 4040.0, "PBEsol": 3573.0, "LDA": 3690.0}, {"member": "ZnO", "r2SCAN": 1082.0, "HSE06": 1177.0, "PBEsol": 1013.0, "LDA": 1063.0}, {"member": "ZnS", "r2SCAN": 858.0, "HSE06": 855.0, "PBEsol": 809.0, "LDA": 854.0}, {"member": "GaN", "r2SCAN": 2438.0, "HSE06": 2512.0, "PBEsol": 2263.0, "LDA": 2382.0}, {"member": "GaP", "r2SCAN": 1496.0, "HSE06": 1488.0, "PBEsol": 1306.0, "LDA": 1364.0}, {"member": "GaAs", "note": "In HSE06 the DFT code warned of gap_may_close. That is a numerical caution on a cell with little or no gap, and not a finding.", "r2SCAN": 1256.0, "HSE06": 1255.0, "PBEsol": 1065.0, "LDA": 1117.0}, {"member": "CdS", "r2SCAN": 487.0, "HSE06": 555.0, "PBEsol": 475.0, "LDA": 481.0}, {"member": "CdSe", "r2SCAN": 422.0, "HSE06": 479.0, "PBEsol": 398.0, "LDA": 404.0}, {"member": "InN", "note": "In HSE06 the DFT code warned of gap_may_close. That is a numerical caution on a cell with little or no gap, and not a finding.", "r2SCAN": 1458.0, "HSE06": 1595.0, "PBEsol": 1365.0, "LDA": 1429.0}, {"member": "InP", "r2SCAN": 938.0, "HSE06": 987.0, "PBEsol": 831.0, "LDA": 861.0}, {"member": "InAs", "note": "In HSE06 the DFT code warned of gap_may_close. That is a numerical caution on a cell with little or no gap, and not a finding.", "r2SCAN": 787.0, "HSE06": 827.0, "PBEsol": 670.0, "LDA": 699.0}], "agreement": {"margin": 5.0, "all methods": {"on_each_member's_sign": {"agree": 14, "disagree": 0}, "on_each_pair's_order": {"agree": 89, "disagree": 2}}, "HSE06 against r2SCAN": {"on_each_member's_sign": {"agree": 14, "disagree": 0}, "on_each_pair's_order": {"agree": 90, "disagree": 1}, "mean_difference": 58.0, "mean_absolute_difference_as_percent_of_the_mean_size": 3.0, "mean_absolute_difference_in_changes_between_members_as_percent_of_their_mean_size": 3.7}, "PBEsol against r2SCAN": {"on_each_member's_sign": {"agree": 14, "disagree": 0}, "on_each_pair's_order": {"agree": 89, "disagree": 2}, "mean_difference": -163.0, "mean_absolute_difference_as_percent_of_the_mean_size": 8.2, "mean_absolute_difference_in_changes_between_members_as_percent_of_their_mean_size": 7.6}, "LDA against r2SCAN": {"on_each_member's_sign": {"agree": 14, "disagree": 0}, "on_each_pair's_order": {"agree": 89, "disagree": 2}, "mean_difference": -86.6, "mean_absolute_difference_as_percent_of_the_mean_size": 4.4, "mean_absolute_difference_in_changes_between_members_as_percent_of_their_mean_size": 4.8}}}]}